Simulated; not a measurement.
{"subject": "Diffusion of H as an interstitial along the coincidence interface of C54 TiSi2(001) with N-terminated wurtzite AlN(000-1)", "series": ["Interstitials diffusing along the coincidence interface of C54 TiSi2(001) with N-terminated wurtzite AlN(000-1), in which the moving element changes", "Diffusion of H as an interstitial along interfaces of TiSi2 (C54), in which the liner or cap changes"], "method": "Plane-wave PAW r²SCAN, at a cutoff of 510 eV, with no spin–orbit coupling, zero-point energy, tunnelling or entropy. The periodic cell has 153 sites and one defect, 9.5 Å from its images. Its size is fixed, as are the atoms at its second interface, 15.0 Å away through the TiSi2 and 10.1 Å on the other side. The perfect crystal's cell has 96 sites, and meshes that are about as dense. A learned potential proposed the defect's forms and the hops between them, some of several atoms at once, from 4.5 Å into the TiSi2, where heights are negative, to 1.0 Å beyond the interface. The guest wasn't tried on the sites of the AlN or inside that, where it may lie lower. An optimiser of ours then relaxed on r²SCAN's forces the forms that might be lowest, and the forms and saddles of the lowest routes, aiming at 0.03 eV/Å, on 6 k-points and with a Gaussian smearing of 0.25 eV. Those runs had no spin. For some lesser hop it found only a path that stays under the route's top, and no saddle. Hops in which atoms pass from site to site in a ring round the cell, or that take an antisite about half its width from the rest of the defect, were left out. Each relaxed hop was traced from end to end, in steps that move no atom by more than about 0.7 Å, so a short one may have no points but its ends and its top. No frequencies were calculated. Each energy is a single point on 28 k-points, with a search for lower electronic states, extrapolated from a smearing of 0.15 eV. There the program solves a few k-points and interpolates to the rest, and the search's trials take a coarser mesh. The other methods are such single points on r²SCAN's deciding structures, on 28 k-points, scaled to their own volume of TiSi2: PBEsol (480 eV, lengths × 0.996) and RPBE (480 eV, lengths × 1.0114). Lengths, charges and moments are r²SCAN's. A route is a chain of hops that carries H on without end, at least partly along the named direction, and its migration barrier is its highest point over that defect's lowest form. Each migration barrier counts from the lowest state in its own cell, so where the interface binds the mover it can have a higher one than the crystal and still carry more.", "known_errors": "In random cases without a gap, a second search, twice as hard and on another potential, changed the easiest direction's value by 0.03 eV on average (2% of the mean value), and by over 0.1 eV in 4 of 32, and the other direction's by 0.02 eV on average (1% of the mean value), and by over 0.1 eV in 3 of 32. In tests, mostly of metals' grain boundaries, a new search in a cell of about twice the area changed the easiest direction's value by 0.15 eV on average (8% of the mean value), and by over 0.1 eV in 7 of 12, and the other direction's by 0.13 eV on average (6% of the mean value), and by over 0.1 eV in 3 of 11. One ordered boundary or interface at 0 K isn't a real one, which is more disordered and has many routes.", "lab_check": "This sort missed its lab check, of activation energies along wires' interfaces. Differences between liners or caps were off by 0.39 eV, or 128% of their measured size. Real liners and caps are often amorphous, and ours are crystals.", "clean_interface": {"method": "r²SCAN", "surface_cells_of_wire_and_partner": [4, 9], "angle_between_their_shortest_lattice_vectors_deg": 0.1, "wire_strain_percent": 0, "partner_principal_strains_percent": [2.5, 1.9], "wire_thickness_A": 15.0, "partner_thickness_A": 10.2, "wire_atoms_in_a_full_layer": 12, "wire_atoms_added_at_the_interface": -3, "wires_outer_layers": [{"atoms": 9, "spacing_from_the_partners_first_layer_A": 1.87}], "pairs_across_the_interface": {"Si-Al": {"shortest_A": 2.66, "within_2.78_A": {"pairs_per_nm2": 6.4, "mean_A": 2.73}}, "Si-N": {"shortest_A": 1.81, "within_2.18_A": {"pairs_per_nm2": 7.6, "mean_A": 1.86}}, "Ti-Al": {"shortest_A": 2.98, "within_3.37_A": {"pairs_per_nm2": 11.4, "mean_A": 3.1}}, "Ti-N": {"shortest_A": 2.06, "within_2.77_A": {"pairs_per_nm2": 3.8, "mean_A": 2.1}}}, "work_of_parting_one_layer_within_the_wire_J_m2": 2.98, "found_by": "learned potentials' searches over translations and the number of the wire's formula units, with the lowest forms relaxed in r²SCAN. The orientation and termination were chosen, and the interface was kept sharp.", "antisites": "Unlike atoms of the wire have changed places beside the clean interface, so some may lie on the other element's sites. Sites here are named by their atoms in the clean cell. So a guest or vacancy in such an atom's place is really on the other sublattice, and its binding includes that antisite's removal, while the other element in its place restores the crystal's order."}, "doubts": ["Some of these results are doubtful; see the notes after them."], "in_the_perfect_crystal": [{"defect": "H as an interstitial", "searched": {"PET-MAD": {"starts": 29, "forms": 3, "paths": 83}, "r²SCAN": {"forms": 1, "paths": 2, "further_tops_looked_at": 7}}, "forms": [{"form": "A", "H": {"neighbours_A": {"Si": [1.79, 1.83], "Ti": [1.82, 1.85]}, "next_atom_beyond_those_A": 2.47, "Voronoi_volume_A3": 8.0, "Bader_charge_e": -0.68}, "over_the_lowest_form_eV": {"r²SCAN": 0.0}}], "main_hops": [{"hop": 1, "between_forms": ["A", "A"], "atoms_that_move_A": [["H", 1.82]], "H_at_the_top": {"neighbours_A": {"Si": [1.63], "Ti": [1.76, 1.77]}, "next_atom_beyond_those_A": 2.23, "Voronoi_volume_A3": 8.4, "Bader_charge_e": -0.74}, "top_over_its_two_ends_eV": {"r²SCAN": [0.19, 0.19]}, "top_over_the_lowest_form_eV": {"r²SCAN": 0.19}}, {"hop": 2, "between_forms": ["A", "A"], "atoms_that_move_A": [["H", 2.91]], "H_at_the_top": {"neighbours_A": {"Si": [1.67, 1.67], "Ti": [1.79]}, "next_atom_beyond_those_A": 2.38, "Voronoi_volume_A3": 8.5, "Bader_charge_e": -0.86}, "top_over_its_two_ends_eV": {"r²SCAN": [0.39, 0.39]}, "top_over_the_lowest_form_eV": {"r²SCAN": 0.39}}], "lowest_route_in_any_direction": {"hops_in_a_repeat": 4, "repeat_A": 4.75, "highest_hop": 2, "migration_barrier_eV": {"r²SCAN": 0.39, "PBEsol": 0.44, "RPBE": 0.38}}}], "at_the_interface": [{"defect": "H as an interstitial", "searched": {"PET-MAD": {"starts": 224, "forms": 65, "paths": 572}, "r²SCAN": {"forms": 20, "paths": 16, "further_tops_looked_at": 38}}, "forms": [{"form": "A", "H": {"height_A": -1.18, "neighbours_A": {"Ti": [1.91, 1.91, 1.97], "Si": [2.04]}, "next_atom_beyond_those_A": 2.65, "Voronoi_volume_A3": 10.4, "Bader_charge_e": -0.61}, "atoms_between_sites": ["H", "Si"], "host_atoms_well_off_their_sites": 1, "over_the_lowest_form_eV": {"r²SCAN": 0.0}}, {"form": "B", "H": {"height_A": -1.17, "neighbours_A": {"Ti": [1.9, 1.95, 1.95], "Si": [2.05]}, "next_atom_beyond_those_A": 2.65, "Voronoi_volume_A3": 10.2, "Bader_charge_e": -0.62}, "atoms_between_sites": ["H", "Si"], "host_atoms_well_off_their_sites": 1, "over_the_lowest_form_eV": {"r²SCAN": 0.04}}, {"form": "C", "H": {"height_A": -1.67, "neighbours_A": {"Si": [1.63, 1.99], "Ti": [1.84]}, "next_atom_beyond_those_A": 2.7, "Voronoi_volume_A3": 12.3, "Bader_charge_e": -0.68}, "over_the_lowest_form_eV": {"r²SCAN": 0.18}}, {"form": "D", "H": {"height_A": -1.64, "neighbours_A": {"Si": [1.62, 2.03], "Ti": [1.86]}, "next_atom_beyond_those_A": 2.7, "Voronoi_volume_A3": 12.5, "Bader_charge_e": -0.69}, "over_the_lowest_form_eV": {"r²SCAN": 0.19}}, {"form": "E", "H": {"height_A": -0.44, "neighbours_A": {"Si": [1.63], "Ti": [1.79, 1.8]}, "next_atom_beyond_those_A": 2.26, "Voronoi_volume_A3": 8.2, "Bader_charge_e": -0.75}, "over_the_lowest_form_eV": {"r²SCAN": 0.29}}, {"form": "F", "H": {"height_A": -0.82, "neighbours_A": {"Si": [1.65, 1.71]}, "next_atom_beyond_those_A": 2.42, "Voronoi_volume_A3": 11.2, "Bader_charge_e": -0.72}, "over_the_lowest_form_eV": {"r²SCAN": 0.35}}, {"form": "G", "H": {"height_A": -1.22, "neighbours_A": {"Si": [1.73, 2.12], "Ti": [1.93, 2.04]}, "next_atom_beyond_those_A": 2.69, "Voronoi_volume_A3": 10.7, "Bader_charge_e": -0.64}, "over_the_lowest_form_eV": {"r²SCAN": 0.36}}, {"form": "H", "H": {"height_A": -1.75, "neighbours_A": {"Si": [1.61], "Ti": [1.91]}, "next_atom_beyond_those_A": 2.23, "Voronoi_volume_A3": 13.2, "Bader_charge_e": -0.7}, "atoms_between_sites": ["H", "Si"], "host_atoms_well_off_their_sites": 1, "over_the_lowest_form_eV": {"r²SCAN": 0.41}}, {"form": "I", "H": {"height_A": -4.07, "neighbours_A": {"Si": [1.78], "Ti": [1.86, 1.87]}, "next_atom_beyond_those_A": 2.49, "Voronoi_volume_A3": 9.5, "Bader_charge_e": -0.62}, "atoms_between_sites": ["H", "Si"], "host_atoms_well_off_their_sites": 1, "over_the_lowest_form_eV": {"r²SCAN": 0.44}}, {"form": "J", "H": {"height_A": -3.51, "neighbours_A": {"Si": [1.74], "Ti": [1.91, 1.91]}, "next_atom_beyond_those_A": 2.38, "Voronoi_volume_A3": 9.7, "Bader_charge_e": -0.62}, "over_the_lowest_form_eV": {"r²SCAN": 0.44}}, {"form": "K", "H": {"height_A": -1.77, "neighbours_A": {"Si": [1.63], "Ti": [1.89]}, "next_atom_beyond_those_A": 2.16, "Voronoi_volume_A3": 13.0, "Bader_charge_e": -0.69}, "atoms_between_sites": ["H", "Si"], "host_atoms_well_off_their_sites": 1, "over_the_lowest_form_eV": {"r²SCAN": 0.45}}], "main_hops": [{"hop": 1, "between_forms": ["D", "G"], "atoms_that_move_A": [["H", 2.01]], "H_at_the_top": {"height_A": -1.31, "neighbours_A": {"Si": [1.66], "Ti": [1.85]}, "next_atom_beyond_those_A": 2.2, "Voronoi_volume_A3": 11.9, "Bader_charge_e": -0.65}, "top_over_its_two_ends_eV": {"r²SCAN": [0.39, 0.22]}, "top_over_the_lowest_form_eV": {"r²SCAN": 0.59}}, {"hop": 2, "between_forms": ["D", "F"], "atoms_that_move_A": [["H", 1.46]], "H_at_the_top": {"height_A": -1.15, "neighbours_A": {"Si": [1.56]}, "next_atom_beyond_those_A": 2.17, "Voronoi_volume_A3": 12.5, "Bader_charge_e": -0.65}, "top_over_its_two_ends_eV": {"r²SCAN": [0.42, 0.26]}, "top_over_the_lowest_form_eV": {"r²SCAN": 0.61}}, {"hop": 3, "between_forms": ["C", "F"], "atoms_that_move_A": [["H", 1.56]], "H_at_the_top": {"height_A": -1.16, "neighbours_A": {"Si": [1.58]}, "next_atom_beyond_those_A": 2.18, "Voronoi_volume_A3": 12.3, "Bader_charge_e": -0.63}, "top_over_its_two_ends_eV": {"r²SCAN": [0.5, 0.33]}, "top_over_the_lowest_form_eV": {"r²SCAN": 0.68}}, {"hop": 4, "between_forms": ["J", "C"], "atoms_that_move_A": [["H", 2.37]], "H_at_the_top": {"height_A": -2.92, "neighbours_A": {"Si": [1.61], "Ti": [1.84]}, "next_atom_beyond_those_A": 2.18, "Voronoi_volume_A3": 10.3, "Bader_charge_e": -0.63}, "top_over_its_two_ends_eV": {"r²SCAN": [0.25, 0.51]}, "top_over_the_lowest_form_eV": {"r²SCAN": 0.69}}, {"hop": 5, "between_forms": ["J", "I"], "atoms_that_move_A": [["H", 2.09], ["Si", 1.01]], "H_at_the_top": {"height_A": -3.42, "neighbours_A": {"Si": [1.85, 1.85], "Ti": [1.9]}, "next_atom_beyond_those_A": 2.49, "Voronoi_volume_A3": 10.6, "Bader_charge_e": -0.55}, "top_over_its_two_ends_eV": {"r²SCAN": [0.31, 0.31]}, "top_over_the_lowest_form_eV": {"r²SCAN": 0.75}}, {"hop": 6, "between_forms": ["F", "H"], "atoms_that_move_A": [["H", 3.17], ["Si", 1.05]], "H_at_the_top": {"height_A": -1.49, "neighbours_A": {"Si": [1.56, 1.84]}, "next_atom_beyond_those_A": 2.63, "Voronoi_volume_A3": 13.8, "Bader_charge_e": -0.71}, "top_over_its_two_ends_eV": {"r²SCAN": [0.54, 0.48]}, "top_over_the_lowest_form_eV": {"r²SCAN": 0.89}}, {"hop": 7, "between_forms": ["G", "E"], "atoms_that_move_A": [["H", 2.08]], "H_at_the_top": {"height_A": -0.58, "neighbours_A": {"Si": [1.49], "Ti": [1.73]}, "next_atom_beyond_those_A": 2.22, "Voronoi_volume_A3": 9.9, "Bader_charge_e": -0.8}, "top_over_its_two_ends_eV": {"r²SCAN": [0.53, 0.6]}, "top_over_the_lowest_form_eV": {"r²SCAN": 0.89}}, {"hop": 8, "between_forms": ["K", "I"], "atoms_that_move_A": [["H", 2.35]], "H_at_the_top": {"height_A": -2.68, "neighbours_A": {"Ti": [1.84], "Si": [1.9, 1.93, 2.07]}, "next_atom_beyond_those_A": 2.68, "Voronoi_volume_A3": 10.3, "Bader_charge_e": -0.52}, "top_over_its_two_ends_eV": {"r²SCAN": [0.49, 0.5]}, "top_over_the_lowest_form_eV": {"r²SCAN": 0.94}}], "lowest_route_along_[110]": {"hops_in_a_repeat": 7, "repeat_A": {"[110]": 9.52, "the normal to [110]": 0.0}, "highest_hop": 7, "migration_barrier_eV": {"r²SCAN": 0.89, "PBEsol": 1.0, "RPBE": 0.87}}, "lowest_route_along_the_normal_to_[110]": {"hops_in_a_repeat": 10, "repeat_A": {"[110]": 4.8, "the normal to [110]": 8.26}, "highest_hop": 8, "migration_barrier_eV": {"r²SCAN": 0.94, "PBEsol": 1.05, "RPBE": 0.92}}}], "result": {"in the perfect crystal": {"migration_barrier_eV": {"r²SCAN": 0.39, "PBEsol": 0.44, "RPBE": 0.38}}, "along [110]": {"migration_barrier_eV": {"r²SCAN": 0.89, "PBEsol": 1.0, "RPBE": 0.87}}, "along the normal to [110]": {"migration_barrier_eV": {"r²SCAN": 0.94, "PBEsol": 1.05, "RPBE": 0.92}}, "segregation_energy_eV_negative_if_bound": {"r²SCAN": -0.78, "PBEsol": -0.77, "RPBE": -0.74}, "easiest_top_over_the_lowest_state_in_the_perfect_crystal_eV": {"r²SCAN": 0.11, "PBEsol": 0.23, "RPBE": 0.12}, "easiest_direction_less_the_perfect_crystal_eV": {"r²SCAN": 0.5, "PBEsol": 0.56, "RPBE": 0.49}, "agreement": "The methods agree on the sign. In r²SCAN, PBEsol and RPBE the migration barrier is higher along the interface. They span 0.07 eV, or 13% of the largest.", "with_the_segregation_energy_counted": {"about": "That difference plus the segregation energy is the change in the activation energy of the flux that this defect carries, while it's dilute and in equilibrium with the perfect crystal. A strongly bound one soon fills its sites, and then gains less. Another defect may carry more.", "easiest_direction_less_the_perfect_crystal_eV": {"r²SCAN": -0.28, "PBEsol": -0.21, "RPBE": -0.26}, "agreement": "The methods agree on the sign. In r²SCAN, PBEsol and RPBE that flux has a lower activation energy along the interface. They span 0.07 eV, or 25% of the largest."}, "log10_rates": {"about": "The common logarithm of (kT/h) exp(−E/kT), per second, with that migration barrier as E. The prefactor is assumed, and entropies and correlation are left out, so it may be off by a few powers of ten. It's for a defect that is already there.", "at_100_C": {"easiest direction": {"r²SCAN": 0.9, "PBEsol": -0.6, "RPBE": 1.1, "spread": 1.7}, "perfect crystal": {"r²SCAN": 7.6, "PBEsol": 6.9, "RPBE": 7.8, "spread": 0.9}}, "at_400_C": {"easiest direction": {"r²SCAN": 6.5, "PBEsol": 5.7, "RPBE": 6.6, "spread": 0.9}, "perfect crystal": {"r²SCAN": 10.2, "PBEsol": 9.9, "RPBE": 10.3, "spread": 0.4}}}}, "structures": {"of": "H as an interstitial, at the interface, relaxed in r²SCAN", "cell_A": [[9.5153, 0.0, 0.0], [4.7153, 8.2648, 0.0], [1.3035, 1.5472, 25.1302]], "interface_at_z_A": 12.57, "symbols": "Ti Si Si Ti Si Si Ti Si Si Ti Si Si N N N N N N N N N Al Al Al Al Al Al Al Al Al Ti Si Si Ti Si Si Ti Si Si Ti Si Si Ti Si Si Ti Si Si Ti Si Si Ti Si Si Ti Si Si Ti Si Si Ti Si Si Ti Si Si Ti Si Si Ti Si Si Ti Si Si Ti Si Si Ti Si Si Ti Si Si Ti Si Si Ti Si Si Ti Si Si Ti Si Ti Si Si Si N N N N N N N N N Al Al Al Al Al Al Al Al Al N N N N N N N N N Al Al Al Al Al Al Al Al Al N N N N N N N N N Al Al Al Al Al Al Al Al Al H", "lowest_form_A": [[10.91, 2.66, 24.01], [6.07, 8.25, 24.02], [8.46, 9.47, 23.87], [6.25, 2.65, 23.95], [11.07, 8.27, 23.99], [13.36, 9.54, 24.12], [13.3, 6.86, 24.0], [3.76, 4.09, 23.59], [6.24, 5.48, 23.87], [8.53, 6.82, 24.01], [8.57, 3.92, 23.98], [10.75, 5.46, 23.88], [9.99, 7.76, 20.85], [8.43, 5.04, 20.83], [6.84, 2.28, 20.96], [6.82, 7.77, 20.88], [5.26, 5.02, 20.75], [3.68, 2.25, 20.75], [13.16, 7.75, 20.98], [11.58, 5.03, 20.73], [10.03, 2.28, 20.96], [10.04, 5.92, 21.36], [8.44, 3.24, 21.49], [11.55, 8.68, 21.51], [6.82, 5.91, 21.4], [5.18, 3.23, 21.4], [8.42, 8.72, 21.41], [13.19, 5.83, 21.39], [11.7, 3.24, 21.38], [14.78, 8.69, 21.55], [13.19, 7.32, 1.09], [6.01, 5.94, 0.98], [1.39, 0.46, 0.95], [8.42, 7.32, 0.94], [10.78, 5.93, 0.99], [6.09, 0.45, 0.99], [10.84, 3.19, 0.84], [3.64, 1.8, 0.89], [3.73, 4.59, 0.94], [6.07, 3.2, 0.95], [8.44, 1.8, 1.0], [8.49, 4.59, 0.96], [6.04, 7.34, 3.11], [6.09, 4.59, 3.11], [8.39, 5.94, 3.1], [10.81, 7.32, 3.11], [10.86, 4.56, 3.07], [3.65, 5.89, 3.14], [3.69, 3.18, 3.07], [3.73, 0.48, 3.07], [6.04, 1.81, 3.09], [8.44, 3.21, 3.11], [8.49, 0.47, 3.14], [1.28, 1.82, 3.07], [4.87, 5.26, 5.25], [7.22, 3.88, 5.24], [7.27, 6.67, 5.23], [9.63, 5.25, 5.22], [2.46, 3.86, 5.21], [12.02, 6.66, 5.22], [2.51, 1.15, 5.23], [9.58, 8.01, 5.2], [4.92, 2.55, 5.21], [7.26, 1.15, 5.22], [4.83, 8.01, 5.25], [9.68, 2.52, 5.24], [7.23, 5.29, 7.38], [7.26, 2.53, 7.37], [9.64, 3.88, 7.39], [12.05, 5.26, 7.33], [2.53, 2.57, 7.41], [4.82, 3.83, 7.39], [4.82, 1.15, 7.3], [9.61, 6.66, 7.33], [11.99, 8.01, 7.32], [9.64, 1.12, 7.39], [4.89, 6.68, 7.39], [7.19, 8.0, 7.38], [6.13, 3.28, 9.57], [8.32, 1.78, 9.47], [8.49, 4.64, 9.45], [10.73, 3.13, 9.66], [3.59, 1.8, 9.58], [3.82, 4.67, 9.58], [8.43, 7.32, 9.58], [10.83, 5.93, 9.34], [10.75, 8.76, 9.29], [13.17, 7.36, 9.55], [6.03, 6.06, 9.56], [6.04, 8.62, 9.58], [8.38, 3.2, 11.55], [5.07, 2.76, 11.77], [9.55, 0.82, 11.56], [11.67, 8.84, 11.51], [9.02, 8.69, 11.7], [9.86, 5.72, 11.55], [12.18, 3.47, 11.73], [12.56, 5.94, 11.68], [7.29, 5.59, 11.57], [9.99, 5.92, 13.62], [8.44, 3.16, 13.6], [11.62, 8.68, 13.59], [6.8, 5.92, 13.36], [5.29, 3.13, 13.57], [8.43, 8.67, 13.46], [3.67, 5.95, 13.44], [2.16, 3.19, 13.5], [5.26, 8.71, 13.35], [10.05, 7.75, 14.06], [8.41, 4.99, 14.03], [6.9, 2.22, 14.11], [6.82, 7.76, 13.92], [5.24, 5.01, 13.98], [3.69, 2.22, 14.09], [13.21, 7.79, 14.02], [11.59, 5.03, 14.07], [10.05, 2.27, 14.01], [10.01, 7.78, 15.96], [8.4, 5.01, 15.94], [6.87, 2.25, 15.99], [6.82, 7.77, 15.86], [5.26, 5.01, 15.89], [3.68, 2.24, 15.97], [13.21, 7.77, 15.92], [11.62, 5.01, 15.96], [10.05, 2.24, 15.92], [10.0, 5.93, 16.46], [8.45, 3.17, 16.5], [11.6, 8.68, 16.51], [6.83, 5.94, 16.47], [5.28, 3.17, 16.48], [8.4, 8.66, 16.49], [3.68, 5.95, 16.48], [2.09, 3.17, 16.49], [5.26, 8.69, 16.51], [10.0, 5.94, 18.36], [8.45, 3.17, 18.42], [11.6, 8.69, 18.43], [6.84, 5.95, 18.36], [5.28, 3.18, 18.38], [8.4, 8.67, 18.38], [13.19, 5.96, 18.37], [11.6, 3.17, 18.38], [14.76, 8.69, 18.43], [10.0, 7.76, 18.94], [8.43, 5.02, 18.92], [6.86, 2.26, 18.99], [6.83, 7.77, 18.98], [5.26, 5.02, 18.89], [3.68, 2.25, 18.89], [13.18, 7.77, 19.02], [11.59, 5.02, 18.87], [10.04, 2.26, 19.01], [10.19, 3.78, 11.38]], "top_of_the_easiest_route_A": [[10.91, 2.66, 24.01], [6.07, 8.25, 24.02], [8.46, 9.47, 23.87], [6.25, 2.65, 23.95], [11.07, 8.27, 23.99], [13.36, 9.54, 24.12], [13.3, 6.86, 24.0], [3.76, 4.09, 23.59], [6.24, 5.48, 23.87], [8.53, 6.82, 24.01], [8.57, 3.92, 23.98], [10.75, 5.46, 23.88], [9.99, 7.76, 20.85], [8.43, 5.04, 20.83], [6.84, 2.28, 20.96], [6.82, 7.77, 20.88], [5.26, 5.02, 20.75], [3.68, 2.25, 20.75], [13.16, 7.75, 20.98], [11.58, 5.03, 20.73], [10.03, 2.28, 20.96], [10.04, 5.92, 21.36], [8.44, 3.24, 21.49], [11.55, 8.68, 21.51], [6.82, 5.91, 21.4], [5.18, 3.23, 21.4], [8.42, 8.72, 21.41], [13.19, 5.83, 21.39], [11.7, 3.24, 21.38], [14.78, 8.69, 21.55], [13.21, 7.35, 1.09], [6.03, 5.97, 0.98], [1.41, 0.49, 0.95], [8.44, 7.36, 0.93], [10.8, 5.96, 0.99], [6.11, 0.48, 0.99], [10.85, 3.22, 0.84], [3.66, 1.83, 0.89], [3.75, 4.62, 0.94], [6.09, 3.23, 0.94], [8.46, 1.83, 1.0], [8.51, 4.62, 0.96], [6.06, 7.38, 3.1], [6.12, 4.63, 3.1], [8.42, 5.99, 3.09], [10.83, 7.36, 3.11], [10.88, 4.59, 3.07], [3.67, 5.93, 3.14], [3.72, 3.22, 3.07], [3.76, 0.52, 3.06], [6.06, 1.85, 3.1], [8.46, 3.25, 3.1], [8.51, 0.51, 3.14], [1.3, 1.86, 3.06], [4.91, 5.33, 5.25], [7.26, 3.95, 5.23], [7.31, 6.73, 5.23], [9.66, 5.33, 5.2], [2.5, 3.92, 5.22], [12.07, 6.72, 5.22], [2.55, 1.21, 5.21], [9.61, 8.08, 5.21], [4.95, 2.62, 5.22], [7.3, 1.22, 5.23], [4.86, 8.07, 5.24], [9.71, 2.58, 5.22], [7.26, 5.36, 7.38], [7.28, 2.6, 7.37], [9.65, 3.97, 7.33], [12.08, 5.34, 7.35], [2.6, 2.63, 7.36], [4.84, 3.92, 7.38], [4.85, 1.24, 7.33], [9.65, 6.73, 7.32], [12.03, 8.08, 7.32], [9.7, 1.2, 7.39], [4.93, 6.75, 7.38], [7.24, 8.08, 7.37], [6.18, 3.41, 9.56], [8.39, 1.85, 9.47], [8.57, 4.71, 9.45], [10.79, 3.22, 9.46], [3.65, 2.02, 9.83], [3.8, 4.69, 9.6], [8.48, 7.39, 9.55], [10.85, 6.04, 9.37], [10.8, 8.87, 9.3], [13.22, 7.42, 9.54], [6.06, 6.16, 9.55], [6.16, 8.74, 9.57], [8.46, 3.29, 11.53], [5.51, 2.52, 11.75], [9.68, 0.44, 11.59], [11.67, 8.68, 11.53], [9.04, 8.66, 11.7], [9.84, 5.77, 11.57], [11.38, 3.69, 11.77], [12.52, 5.9, 11.68], [7.26, 5.57, 11.55], [9.95, 5.92, 13.68], [8.43, 3.14, 13.62], [11.65, 8.62, 13.64], [6.78, 5.88, 13.36], [5.24, 3.09, 13.47], [8.43, 8.66, 13.44], [3.63, 5.87, 13.44], [2.08, 3.15, 13.49], [5.27, 8.59, 13.4], [10.05, 7.74, 14.08], [8.39, 4.96, 14.05], [6.89, 2.18, 14.08], [6.85, 7.7, 13.95], [5.22, 4.95, 13.95], [3.65, 2.21, 14.04], [13.2, 7.69, 14.06], [11.53, 5.01, 14.08], [10.0, 2.19, 14.03], [10.0, 7.77, 15.98], [8.38, 4.98, 15.96], [6.85, 2.22, 15.97], [6.83, 7.73, 15.87], [5.24, 4.97, 15.87], [3.67, 2.22, 15.93], [13.2, 7.72, 15.95], [11.6, 4.98, 15.97], [10.03, 2.2, 15.93], [9.98, 5.92, 16.46], [8.43, 3.14, 16.49], [11.6, 8.66, 16.51], [6.82, 5.91, 16.48], [5.27, 3.14, 16.48], [8.4, 8.65, 16.49], [3.68, 5.9, 16.49], [2.08, 3.14, 16.49], [5.25, 8.65, 16.52], [9.99, 5.93, 18.36], [8.44, 3.15, 18.42], [11.6, 8.68, 18.43], [6.83, 5.94, 18.37], [5.28, 3.16, 18.37], [8.4, 8.66, 18.38], [13.19, 5.93, 18.38], [11.59, 3.15, 18.38], [14.75, 8.68, 18.43], [9.99, 7.75, 18.94], [8.42, 5.01, 18.92], [6.85, 2.25, 18.99], [6.82, 7.76, 18.98], [5.26, 5.0, 18.9], [3.68, 2.24, 18.89], [13.17, 7.75, 19.02], [11.58, 5.01, 18.87], [10.03, 2.25, 19.01], [9.21, 1.8, 11.99]]}, "notes_on_the_results": {"doubts": ["For H as an interstitial, at the interface: its lowest form also has Si of the clean cell over 0.7 Å from any site, as when the guest pushes an atom aside or takes its place, or the other material flexes. The relaxed hops of its routes don't pass that form, so its barriers assume equilibrium between the forms, and leaving it may take more."]}, "run_times": ["search for forms and paths on the learned potential PET-MAD (154 atoms): 5,236 s on 16 vCPUs (Intel Xeon).", "r²SCAN relaxations of forms, paths and saddles in the DFT code, 15 runs (154 atoms): 10 to 181 s each on one H100.", "force constants on the learned potential PET-MAD, from which DFT's optimiser starts, 11 runs (154 atoms): 49 to 239 s each on 8 vCPUs (AMD EPYC, Intel Xeon).", "search for forms and paths on the learned potential PET-MAD, 15 runs (97 to 154 atoms): 3 to 1,490 s each on 8 vCPUs (AMD EPYC, Intel Xeon).", "r²SCAN single point, with a search for lower electronic states, in the DFT code, 20 runs (153 to 154 atoms): 43 to 79 s each on one H100.", "PBEsol stresses of the perfect crystal, for its lattice, in the DFT code (6 atoms): 76 s on 16 vCPUs (AMD EPYC).", "PBEsol single point, with a search for lower electronic states, in the DFT code, 6 runs (153 to 154 atoms): 25 to 33 s each on one H100.", "RPBE stresses of the perfect crystal, for its lattice, in the DFT code (6 atoms): 59 s on 16 vCPUs (AMD EPYC).", "RPBE single point, with a search for lower electronic states, in the DFT code, 6 runs (153 to 154 atoms): 21 to 26 s each on one H100.", "r²SCAN relaxations of forms, paths and saddles in the DFT code, 7 runs (97 atoms): 69 to 1,490 s each on 8 vCPUs (AMD EPYC, Intel Xeon).", "r²SCAN single point, with a search for lower electronic states, in the DFT code, 4 runs (96 to 97 atoms): 359 to 779 s each on 8 vCPUs (AMD EPYC, Intel Xeon).", "PBEsol single point, with a search for lower electronic states, in the DFT code, 3 runs (96 to 97 atoms): 237 to 788 s each on 8 vCPUs (AMD EPYC, AMD EPYC 9755, Intel Xeon).", "RPBE single point, with a search for lower electronic states, in the DFT code, 3 runs (96 to 97 atoms): 202 to 385 s each on 8 vCPUs (AMD EPYC, Intel Xeon)."]}